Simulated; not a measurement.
{"material": "amorphous Si₁₆Ge₈S₄₉.₄Se₂₆.₆", "family": "chalcogenide glasses", "design": {"Ge": 8, "As": 0, "Sb": 0, "Si": 16, "Ga": 0, "chalcogens": {"S": 65, "Se": 35}}, "nominal_atomic_percent": {"Si": 16, "Ge": 8, "S": 49.4, "Se": 26.6}, "method": "One small cell of this glass, which a learned potential quenched from the melt. r²SCAN-D3 in the DFT code relaxed the atoms without spin, in a cell whose volume the potential had set, and HSE06 was run on the result. A gap lies between a cell's highest filled and lowest empty levels at Γ. The gap without tail states leaves about four orbitals per hundred atoms out of each band. The formation energy is from the elements' crystals, with no correction. The quench is many orders of magnitude faster than any real melt's, and the glass has no hydrogen or pores, so a deposited film may be denser or lighter. This composition may crystallise or unmix when it is really melted. In tests r²SCAN-D3 lowered the potential's resting cells by 20 to 75 meV/atom, so the potential's structures are approximate.", "check_against_measurements": "None of these values has been checked against measurements.", "atoms_in_the_cell": {"Ge": 7, "S": 41, "Se": 22, "Si": 13}, "shows_crystalline_order": false, "formation_energy_ev_per_atom": -0.323, "r2scan_gap_ev": 1.577, "r2scan_gap_without_tail_states_ev": 2.484, "hse06_gap_ev": 2.25, "hse06_gap_without_tail_states_ev": 3.191, "relaxation": {"converged": true, "steps": 20, "energy_change_ev": -2.934, "largest_force_left_ev_per_angstrom": 0.063}, "structure_from_the_learned_potential": {"cubic_cell_side_angstrom": 13.827, "positions_angstrom": {"Ge": [[6.282, 4.531, 13.496], [9.604, 9.437, 9.196], [9.152, 10.987, 12.434], [11.749, 13.462, 13.281], [11.954, 11.353, 1.573], [12.725, 3.08, 13.807], [2.51, 7.144, 9.947]], "S": [[0.854, 8.234, 0.435], [9.145, 2.914, 2.741], [1.498, 11.632, 10.873], [8.389, 7.144, 5.35], [11.628, 9.148, 6.248], [4.927, 13.551, 7.932], [0.67, 8.384, 9.719], [4.837, 10.484, 3.652], [3.856, 8.904, 10.338], [2.296, 10.952, 7.824], [1.222, 3.977, 4.035], [3.818, 2.826, 10.3], [0.829, 4.185, 0.378], [10.956, 13.368, 1.548], [11.775, 3.75, 5.078], [8.203, 1.188, 8.107], [6.946, 10.896, 12.043], [12.934, 1.344, 12.42], [9.939, 0.709, 5.182], [7.769, 8.881, 4.469], [8.446, 3.898, 5.987], [1.472, 0.584, 8.559], [3.208, 1.252, 5.379], [5.722, 1.973, 10.434], [4.717, 3.562, 3.663], [5.758, 5.598, 11.607], [1.45, 4.64, 7.823], [11.863, 1.812, 8.038], [10.551, 9.585, 1.418], [7.398, 9.17, 8.84], [11.363, 4.583, 12.898], [12.876, 12.259, 8.359], [2.172, 1.539, 2.075], [12.511, 2.405, 2.092], [13.638, 8.809, 6.107], [8.105, 3.264, 13.302], [2.685, 9.073, 0.238], [6.738, 0.989, 4.825], [8.837, 10.503, 0.802], [9.598, 11.582, 8.519], [13.605, 5.706, 7.529]], "Se": [[3.158, 6.05, 7.954], [5.406, 3.354, 7.24], [9.968, 13.132, 11.766], [13.236, 11.015, 3.512], [2.079, 5.642, 11.711], [2.952, 6.711, 2.904], [6.991, 5.779, 1.526], [4.264, 3.407, 13.813], [10.301, 9.161, 11.439], [11.028, 7.946, 8.023], [5.556, 8.744, 4.805], [2.801, 10.636, 4.524], [6.557, 12.393, 10.488], [0.766, 7.515, 2.558], [9.846, 6.365, 3.786], [10.694, 5.568, 0.968], [13.446, 0.539, 5.356], [6.328, 12.133, 6.913], [13.162, 11.555, 13.383], [1.565, 11.587, 2.772], [0.088, 6.714, 5.487], [4.103, 7.555, 1.04]], "Si": [[1.106, 12.343, 8.905], [9.798, 4.142, 4.353], [6.1, 1.492, 8.366], [8.749, 4.348, 1.206], [8.31, 1.768, 6.05], [0.698, 3.07, 2.181], [11.635, 1.786, 5.908], [7.488, 11.296, 8.699], [2.111, 9.951, 9.703], [2.823, 2.596, 3.786], [5.087, 2.253, 5.29], [3.988, 4.399, 11.773], [13.389, 0.366, 7.619]]}}, "structure_relaxed_by_dft": {"cubic_cell_side_angstrom": 13.827, "positions_angstrom": {"Ge": [[6.372, 4.757, 13.411], [9.427, 9.213, 9.45], [9.12, 10.853, 12.605], [11.876, 13.059, 13.301], [12.223, 10.971, 1.591], [12.765, 2.708, 13.727], [2.669, 7.449, 9.981]], "S": [[0.702, 8.156, 0.454], [9.045, 3.129, 2.746], [1.655, 12.005, 10.916], [8.23, 7.431, 5.539], [11.36, 8.904, 6.537], [4.957, 13.416, 8.1], [0.784, 8.652, 9.967], [4.526, 9.911, 2.967], [4.0, 9.231, 10.382], [2.256, 11.118, 7.879], [1.337, 4.012, 3.772], [3.664, 2.981, 10.306], [0.77, 3.972, 0.134], [11.374, 13.034, 1.654], [11.663, 3.977, 5.079], [8.091, 1.304, 8.296], [6.921, 10.749, 12.253], [13.116, 0.914, 12.457], [9.927, 0.871, 5.4], [7.238, 8.946, 4.78], [8.318, 4.0, 6.083], [1.506, 0.811, 8.455], [3.237, 1.178, 5.282], [5.377, 1.808, 10.568], [4.78, 3.629, 3.793], [5.907, 5.604, 11.375], [2.229, 4.985, 7.422], [11.969, 2.133, 8.073], [10.598, 9.378, 1.565], [7.209, 8.908, 9.151], [11.192, 3.896, 12.736], [12.887, 12.518, 8.453], [2.315, 1.473, 2.004], [12.592, 2.284, 2.078], [13.38, 8.81, 6.621], [8.014, 3.258, 13.401], [2.272, 9.206, 13.627], [6.722, 0.963, 5.003], [8.962, 10.464, 0.999], [9.388, 11.298, 8.658], [0.281, 5.559, 7.345]], "Se": [[3.49, 6.755, 7.874], [5.225, 3.3, 7.384], [9.95, 12.989, 11.936], [13.383, 10.45, 3.569], [2.125, 5.763, 11.511], [3.016, 6.397, 1.751], [7.21, 6.136, 1.307], [4.301, 3.722, 13.767], [10.28, 9.009, 11.638], [10.656, 7.605, 8.202], [5.215, 8.13, 3.932], [3.213, 10.943, 4.536], [6.322, 12.167, 10.654], [1.349, 7.838, 2.583], [9.67, 6.55, 3.929], [10.76, 5.494, 0.371], [13.351, 0.705, 5.341], [6.251, 11.953, 7.036], [13.226, 11.109, 13.284], [1.474, 11.919, 3.434], [0.072, 6.918, 5.593], [4.07, 7.846, 0.241]], "Si": [[1.142, 12.598, 8.933], [9.643, 4.313, 4.432], [5.977, 1.466, 8.515], [8.806, 4.499, 1.119], [8.236, 1.861, 6.217], [0.776, 2.961, 2.006], [11.625, 2.039, 5.958], [7.269, 11.022, 8.878], [2.201, 10.237, 9.837], [2.922, 2.572, 3.716], [5.074, 2.243, 5.389], [4.064, 4.572, 11.664], [13.376, 0.594, 7.623]]}}, "run_times": ["a learned potential's quench at 0.5 K/ps in LAMMPS, 4 melts to a run, 4 runs (399 to 401 atoms): 3,884 to 4,084 s each on 4 vCPUs (Intel Xeon).", "a learned potential's quench of 6 small cells in LAMMPS (79 atoms): 173 s on 4 vCPUs (AMD EPYC).", "r²SCAN-D3 relaxation, 6 runs (79 to 83 atoms): 74 to 192 s each on 16 vCPUs (AMD EPYC).", "r²SCAN-D3 single point, 6 runs (79 to 83 atoms): 7 to 29 s each on 16 vCPUs (AMD EPYC, Intel Xeon).", "HSE06 single point, 6 runs (79 to 83 atoms): 19 to 78 s each on 16 vCPUs (AMD EPYC, Intel Xeon)."]}